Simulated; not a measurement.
{"series": "Selective deposition: each precursor on a layer of aniline on bare WC(0001), ending in W", "what_changes": "the precursor", "about": "These values are gathered from the members' own records, and the series may have further members that aren't given here. A pair of members is compared in the methods that have both. The methods disagree on it if two put it in opposite orders, each by more than any stated margin, and it's otherwise too close to tell if one is within that margin. Signs are counted likewise. A percentage is null where the mean size is within the margin. Agreement between methods doesn't show that they're right.", "quantities": [{"quantity": "the whole precursor's adsorption energy on the full layer, in eV", "methods_and_checks": ["Plane-wave PAW DFT on slabs in the DFT code. Learned potentials proposed the structures, r²SCAN+rVV10 converged them, and any other method is a single point on those. Energies have no zero-point terms. Each member has the fastest of its searched reactions, by transition-state theory at 250 °C and 10 Pa, so the sort can change along the series. A product can fall back until its by-product leaves, or until a further step uses it up, which is assumed to take a second. An H atom that splits off an arriving molecule on a metal is assumed not to return. The layer is one packing in a small periodic cell, on an ideal slab, and a missing molecule repeats in every cell. A real layer has a range of gaps, and boundaries and dirt, and can spread aside to make room. A co-reactant can also change it, as by hydrolysing a silane's remaining ligands. So these numbers don't say whether a real film grows. No barrier in a layer has been checked against a measurement. Forty cases on layers were searched again, from another seed and with twice the effort. In r²SCAN+rVV10, 76 bound states moved by 0.06 eV on average (5% of the binding), and three were lower by 0.2 to 0.9 eV. 126 reactions' tops moved by 0.15 eV (13% of their mean distance from the gas's level): 12 were lower by 0.2 to 1.3 eV, and 14 higher by 0.2 to 1.0. So the fastest rate at 250 °C moved over a hundredfold on 17 of 75 faces. Both searches share their potentials and their rules for sites, and can miss the same path. These are calculated steps on ideal slabs, and no forecast of whether or where a film grows, even where the methods agree. A rule that we built on such steps called 22 of 50 published cases of selective deposition rightly (44%), where always saying “no selectivity” gets 25."], "members": [{"member": "Hf(NMe₂)₄ [tetrakis(dimethylamido)hafnium]", "r²SCAN+rVV10": -1.03, "rev-vdW-DF2": -0.86, "optB88-vdW": -1.23}, {"member": "HfCl₄ [hafnium tetrachloride]", "r²SCAN+rVV10": -0.96, "rev-vdW-DF2": -0.8, "optB88-vdW": -1.0}, {"member": "MoCl₅ [molybdenum pentachloride]", "note": "It's held by a transfer of charge, with no bond, and so this depends on its coverage.", "r²SCAN+rVV10": -2.51, "rev-vdW-DF2": -2.03, "optB88-vdW": -2.32}, {"member": "MoO₂Cl₂ [dichlorodioxomolybdenum]", "r²SCAN+rVV10": -1.3, "rev-vdW-DF2": -1.1, "optB88-vdW": -1.31}, {"member": "Ru(EtCp)₂ [bis(ethylcyclopentadienyl)ruthenium]", "r²SCAN+rVV10": -1.09, "rev-vdW-DF2": -0.94, "optB88-vdW": -1.29}, {"member": "Ru(tmm)(CO)₃ [tricarbonyl(trimethylenemethane)ruthenium]", "r²SCAN+rVV10": -0.83, "rev-vdW-DF2": -0.69, "optB88-vdW": -0.97}], "agreement": {"margin": 0.1, "all methods": {"on_each_member's_sign": {"agree": 6, "disagree": 0}, "on_each_pair's_order": {"agree": 10, "disagree": 0, "too_close_to_tell": 5}}, "rev-vdW-DF2 against r²SCAN+rVV10": {"on_each_member's_sign": {"agree": 6, "disagree": 0}, "on_each_pair's_order": {"agree": 13, "disagree": 0, "too_close_to_tell": 2}, "mean_difference": 0.217, "mean_absolute_difference_as_percent_of_the_mean_size": 16.8, "mean_absolute_difference_in_changes_between_members_as_percent_of_their_mean_size": 19.6}, "optB88-vdW against r²SCAN+rVV10": {"on_each_member's_sign": {"agree": 6, "disagree": 0}, "on_each_pair's_order": {"agree": 10, "disagree": 0, "too_close_to_tell": 5}, "mean_difference": -0.0667, "mean_absolute_difference_as_percent_of_the_mean_size": 10.1, "mean_absolute_difference_in_changes_between_members_as_percent_of_their_mean_size": 27.6}}}, {"quantity": "the energy of the fastest reaction's top on the full layer, from the reactants, in eV", "methods_and_checks": ["Plane-wave PAW DFT on slabs in the DFT code. Learned potentials proposed the structures, r²SCAN+rVV10 converged them, and any other method is a single point on those. Energies have no zero-point terms. Each member has the fastest of its searched reactions, by transition-state theory at 250 °C and 10 Pa, so the sort can change along the series. A product can fall back until its by-product leaves, or until a further step uses it up, which is assumed to take a second. An H atom that splits off an arriving molecule on a metal is assumed not to return. The layer is one packing in a small periodic cell, on an ideal slab, and a missing molecule repeats in every cell. A real layer has a range of gaps, and boundaries and dirt, and can spread aside to make room. A co-reactant can also change it, as by hydrolysing a silane's remaining ligands. So these numbers don't say whether a real film grows. No barrier in a layer has been checked against a measurement. Forty cases on layers were searched again, from another seed and with twice the effort. In r²SCAN+rVV10, 76 bound states moved by 0.06 eV on average (5% of the binding), and three were lower by 0.2 to 0.9 eV. 126 reactions' tops moved by 0.15 eV (13% of their mean distance from the gas's level): 12 were lower by 0.2 to 1.3 eV, and 14 higher by 0.2 to 1.0. So the fastest rate at 250 °C moved over a hundredfold on 17 of 75 faces. Both searches share their potentials and their rules for sites, and can miss the same path. These are calculated steps on ideal slabs, and no forecast of whether or where a film grows, even where the methods agree. A rule that we built on such steps called 22 of 50 published cases of selective deposition rightly (44%), where always saying “no selectivity” gets 25."], "members": [{"member": "Hf(NMe₂)₄ [tetrakis(dimethylamido)hafnium]", "note": "[C₆H₅N]H* + Hf(NMe₂)₄ → [C₆H₅N]Hf(NMe₂)₃* + HNMe₂, where the inhibitor's group is in square brackets.", "r²SCAN+rVV10": -0.71, "rev-vdW-DF2": -0.49, "optB88-vdW": -0.85}, {"member": "HfCl₄ [hafnium tetrachloride]", "note": "HfCl₄ → HfCl₃* + Cl*. Somewhere on its path inhibitors have moved across the face, with no barrier calculated for that.", "r²SCAN+rVV10": 0.16, "rev-vdW-DF2": 0.33, "optB88-vdW": 0.15}, {"member": "MoO₂Cl₂ [dichlorodioxomolybdenum]", "note": "MoO₂Cl₂ → MoOCl₂* + O*. Its top is a constrained structure, and no saddle.", "r²SCAN+rVV10": -0.85, "rev-vdW-DF2": -0.51, "optB88-vdW": -0.69}, {"member": "Ru(tmm)(CO)₃ [tricarbonyl(trimethylenemethane)ruthenium]", "note": "[C₆H₆N]* + Ru(tmm)(CO)₃ → [C₆H₆N]Ru(tmm)(CO)₂* + CO, where the inhibitor's group is in square brackets.", "r²SCAN+rVV10": 0.88, "rev-vdW-DF2": 0.96, "optB88-vdW": 0.67}], "agreement": {"margin": 0.1, "all methods": {"on_each_member's_sign": {"agree": 4, "disagree": 0}, "on_each_pair's_order": {"agree": 5, "disagree": 1}}, "rev-vdW-DF2 against r²SCAN+rVV10": {"on_each_member's_sign": {"agree": 4, "disagree": 0}, "on_each_pair's_order": {"agree": 5, "disagree": 0, "too_close_to_tell": 1}, "mean_difference": 0.202, "mean_absolute_difference_as_percent_of_the_mean_size": 31.2, "mean_absolute_difference_in_changes_between_members_as_percent_of_their_mean_size": 13.7}, "optB88-vdW against r²SCAN+rVV10": {"on_each_member's_sign": {"agree": 4, "disagree": 0}, "on_each_pair's_order": {"agree": 5, "disagree": 1}, "mean_difference": -0.05, "mean_absolute_difference_as_percent_of_the_mean_size": 20.0, "mean_absolute_difference_in_changes_between_members_as_percent_of_their_mean_size": 20.5}}}, {"quantity": "the whole precursor's adsorption energy on the layer with one molecule missing, in eV", "methods_and_checks": ["Plane-wave PAW DFT on slabs in the DFT code. Learned potentials proposed the structures, r²SCAN+rVV10 converged them, and any other method is a single point on those. Energies have no zero-point terms. Each member has the fastest of its searched reactions, by transition-state theory at 250 °C and 10 Pa, so the sort can change along the series. A product can fall back until its by-product leaves, or until a further step uses it up, which is assumed to take a second. An H atom that splits off an arriving molecule on a metal is assumed not to return. The layer is one packing in a small periodic cell, on an ideal slab, and a missing molecule repeats in every cell. A real layer has a range of gaps, and boundaries and dirt, and can spread aside to make room. A co-reactant can also change it, as by hydrolysing a silane's remaining ligands. So these numbers don't say whether a real film grows. No barrier in a layer has been checked against a measurement. Forty cases on layers were searched again, from another seed and with twice the effort. In r²SCAN+rVV10, 76 bound states moved by 0.06 eV on average (5% of the binding), and three were lower by 0.2 to 0.9 eV. 126 reactions' tops moved by 0.15 eV (13% of their mean distance from the gas's level): 12 were lower by 0.2 to 1.3 eV, and 14 higher by 0.2 to 1.0. So the fastest rate at 250 °C moved over a hundredfold on 17 of 75 faces. Both searches share their potentials and their rules for sites, and can miss the same path. These are calculated steps on ideal slabs, and no forecast of whether or where a film grows, even where the methods agree. A rule that we built on such steps called 22 of 50 published cases of selective deposition rightly (44%), where always saying “no selectivity” gets 25."], "members": [{"member": "Hf(NMe₂)₄ [tetrakis(dimethylamido)hafnium]", "r²SCAN+rVV10": -1.21, "rev-vdW-DF2": -1.02, "optB88-vdW": -1.37}, {"member": "HfCl₄ [hafnium tetrachloride]", "r²SCAN+rVV10": -1.97, "rev-vdW-DF2": -1.71, "optB88-vdW": -1.72}, {"member": "MoCl₅ [molybdenum pentachloride]", "r²SCAN+rVV10": -4.12, "rev-vdW-DF2": -3.47, "optB88-vdW": -3.6}, {"member": "MoO₂Cl₂ [dichlorodioxomolybdenum]", "r²SCAN+rVV10": -4.68, "rev-vdW-DF2": -4.37, "optB88-vdW": -4.38}, {"member": "Ru(EtCp)₂ [bis(ethylcyclopentadienyl)ruthenium]", "r²SCAN+rVV10": -1.3, "rev-vdW-DF2": -1.21, "optB88-vdW": -1.54}, {"member": "Ru(tmm)(CO)₃ [tricarbonyl(trimethylenemethane)ruthenium]", "r²SCAN+rVV10": -1.76, "rev-vdW-DF2": -1.6, "optB88-vdW": -1.7}], "agreement": {"margin": 0.1, "all methods": {"on_each_member's_sign": {"agree": 6, "disagree": 0}, "on_each_pair's_order": {"agree": 13, "disagree": 0, "too_close_to_tell": 2}}, "rev-vdW-DF2 against r²SCAN+rVV10": {"on_each_member's_sign": {"agree": 6, "disagree": 0}, "on_each_pair's_order": {"agree": 14, "disagree": 0, "too_close_to_tell": 1}, "mean_difference": 0.277, "mean_absolute_difference_as_percent_of_the_mean_size": 11.0, "mean_absolute_difference_in_changes_between_members_as_percent_of_their_mean_size": 12.8}, "optB88-vdW against r²SCAN+rVV10": {"on_each_member's_sign": {"agree": 6, "disagree": 0}, "on_each_pair's_order": {"agree": 13, "disagree": 0, "too_close_to_tell": 2}, "mean_difference": 0.122, "mean_absolute_difference_as_percent_of_the_mean_size": 10.2, "mean_absolute_difference_in_changes_between_members_as_percent_of_their_mean_size": 20.6}}}, {"quantity": "the energy of the fastest reaction's top on the layer with one molecule missing, from the reactants, in eV", "methods_and_checks": ["Plane-wave PAW DFT on slabs in the DFT code. Learned potentials proposed the structures, r²SCAN+rVV10 converged them, and any other method is a single point on those. Energies have no zero-point terms. Each member has the fastest of its searched reactions, by transition-state theory at 250 °C and 10 Pa, so the sort can change along the series. A product can fall back until its by-product leaves, or until a further step uses it up, which is assumed to take a second. An H atom that splits off an arriving molecule on a metal is assumed not to return. The layer is one packing in a small periodic cell, on an ideal slab, and a missing molecule repeats in every cell. A real layer has a range of gaps, and boundaries and dirt, and can spread aside to make room. A co-reactant can also change it, as by hydrolysing a silane's remaining ligands. So these numbers don't say whether a real film grows. No barrier in a layer has been checked against a measurement. Forty cases on layers were searched again, from another seed and with twice the effort. In r²SCAN+rVV10, 76 bound states moved by 0.06 eV on average (5% of the binding), and three were lower by 0.2 to 0.9 eV. 126 reactions' tops moved by 0.15 eV (13% of their mean distance from the gas's level): 12 were lower by 0.2 to 1.3 eV, and 14 higher by 0.2 to 1.0. So the fastest rate at 250 °C moved over a hundredfold on 17 of 75 faces. Both searches share their potentials and their rules for sites, and can miss the same path. These are calculated steps on ideal slabs, and no forecast of whether or where a film grows, even where the methods agree. A rule that we built on such steps called 22 of 50 published cases of selective deposition rightly (44%), where always saying “no selectivity” gets 25."], "members": [{"member": "Hf(NMe₂)₄ [tetrakis(dimethylamido)hafnium]", "note": "Hf(NMe₂)₄ → C₈H₂₃HfN₄* + H*, by C–H scission.", "r²SCAN+rVV10": -0.74, "rev-vdW-DF2": -0.56, "optB88-vdW": -0.83}, {"member": "HfCl₄ [hafnium tetrachloride]", "note": "HfCl₄ → HfCl₃* + Cl*. Its top is a constrained structure, and no saddle.", "r²SCAN+rVV10": -2.41, "rev-vdW-DF2": -2.17, "optB88-vdW": -2.13}, {"member": "MoCl₅ [molybdenum pentachloride]", "note": "MoCl₅ → MoCl₄* + Cl*. Its top is a constrained structure, and no saddle.", "r²SCAN+rVV10": -3.58, "rev-vdW-DF2": -3.02, "optB88-vdW": -3.23}, {"member": "MoO₂Cl₂ [dichlorodioxomolybdenum]", "note": "MoO₂Cl₂ → MoO₂Cl* + Cl*. It's taken to have no barrier, which DFT didn't test."}, {"member": "Ru(EtCp)₂ [bis(ethylcyclopentadienyl)ruthenium]", "note": "Ru(EtCp)₂ → C₁₄H₁₇Ru* + H*, by C–H scission.", "r²SCAN+rVV10": -0.61, "rev-vdW-DF2": -0.55, "optB88-vdW": -0.74}, {"member": "Ru(tmm)(CO)₃ [tricarbonyl(trimethylenemethane)ruthenium]", "note": "Ru(tmm)(CO)₃ → C₇H₅O₃Ru* + H*, by C–H scission.", "r²SCAN+rVV10": -1.38, "rev-vdW-DF2": -1.26, "optB88-vdW": -1.36}], "agreement": {"margin": 0.1, "all methods": {"on_each_member's_sign": {"agree": 5, "disagree": 0}, "on_each_pair's_order": {"agree": 9, "disagree": 0, "too_close_to_tell": 1}}, "rev-vdW-DF2 against r²SCAN+rVV10": {"on_each_member's_sign": {"agree": 5, "disagree": 0}, "on_each_pair's_order": {"agree": 9, "disagree": 0, "too_close_to_tell": 1}, "mean_difference": 0.232, "mean_absolute_difference_as_percent_of_the_mean_size": 13.3, "mean_absolute_difference_in_changes_between_members_as_percent_of_their_mean_size": 14.7}, "optB88-vdW against r²SCAN+rVV10": {"on_each_member's_sign": {"agree": 5, "disagree": 0}, "on_each_pair's_order": {"agree": 9, "disagree": 0, "too_close_to_tell": 1}, "mean_difference": 0.086, "mean_absolute_difference_as_percent_of_the_mean_size": 10.0, "mean_absolute_difference_in_changes_between_members_as_percent_of_their_mean_size": 17.5}}}]}